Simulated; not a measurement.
{"formula": "Zr4Ir3Pt", "space_group": "Pm", "property": "Bader charges", "method": {"name": "r²SCAN, with Bader's analysis of the density", "program": "our DFT code", "known_error": "In our tests on over 100 crystals, our DFT code's and VASP's mean charges of an element differed by 0.01 e in the median, and by about 0.3 e at most, in perchlorates, where our DFT code's match a calculation with all the electrons."}, "notes": ["A Bader charge is not an oxidation state: in a salt it's usually smaller, and in an alloy it also counts how the atoms share the space.", "Our own script averages the atoms' charges, and gives any maximum of the density on a bond between two like atoms of a non-metal or metalloid to those atoms.", "Electrons between the atoms, as in an electride, count as an atom's unless the density has a maximum there.", "The values leave out spin–orbit coupling."], "structure": {"cell": {"a": 5.409, "b": 4.411, "c": 6.226, "beta": 89.81}, "sites": [["Zr", "1a", 0, 0, 0], ["Zr", "1a", 0.2209, 0, 0.4883], ["Zr", "1b", 0.4987, 0.5, 0.8463], ["Zr", "1b", 0.7185, 0.5, 0.343], ["Ir", "1a", 0.5331, 0, 0.1205], ["Ir", "1a", 0.6867, 0, 0.6267], ["Ir", "1b", 0.1947, 0.5, 0.2144], ["Pt", "1b", 0.019, 0.5, 0.7138]], "relaxed_in": "r²SCAN", "starting_structure": "a guess, made by putting other elements into another crystal's structure, and relaxing or resizing it with learned potentials"}, "values": {"mean_charges_e": {"Zr": 1.73, "Ir": -1.75, "Pt": -1.65}, "mean_basin_volumes_Å3": {"Zr": 13.2, "Ir": 24.0, "Pt": 23.7}}, "ground_state": {"method": "r²SCAN", "program": "our DFT code", "energy_above_hull_meV_per_atom": 13, "magnetic_order": "none"}, "run_times": {"this_property": ["Our DFT code, r²SCAN single point with Bader charges (8 atoms, 576 k-points): 36 s on 16 vCPUs (AMD EPYC)."]}}